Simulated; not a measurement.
{"formula": "Ti6Mn5Rh", "space_group": "Immm", "property": "plasma frequency and Fermi velocity", "method": {"name": "r²SCAN", "program": "The DFT code and BoltzTraP2 26.3.1", "known_error": "In our tests on 28 metals, its plasma frequencies missed the measured ones by 13% in the median and were mostly too high, most of all in the magnets Fe and FeSn, at 1.7 and 2.6 times the measured."}, "notes": ["BoltzTraP2 interpolated the bands from 210 irreducible k-points. The sums over the Fermi surface are at 300 K, without spin–orbit coupling. The plasma frequency is Drude's, unscreened. All electrons are taken to have one mean free path λ, which isn't calculated. Correlations that make electrons heavier are left out.", "These are the figures of the magnetic order that is given, and can change much with that order.", "The remaining notes are on the crystal's structure and ground state.", "r²SCAN can give a metal moments that are too large, or that the real one lacks, and can choose the wrong order."], "values": {"plasma_frequency_eV": 4.13, "rms_fermi_velocity_1e5_m_per_s": 3.77, "resistivity_times_mean_free_path_1e-16_ohm_m2": 12.2, "lowest_plasma_frequency_eV": 3.9, "highest_plasma_frequency_eV": 4.48, "resistivity_times_mean_free_path_along_best_axis_1e-16_ohm_m2": 10.4, "resistivity_times_mean_free_path_along_worst_axis_1e-16_ohm_m2": 13.4, "spin_polarisation_of_current_percent": -27}, "structure": {"cell": {"a": 4.275, "b": 6.047, "c": 12.751}, "sites": [["Ti", "4g", 0, 0.2449, 0], ["Ti", "8l", 0, 0.2526, 0.3309], ["Mn", "2b", 0, 0.5, 0.5], ["Mn", "4i", 0, 0, 0.1655], ["Mn", "4j", 0.5, 0, 0.331], ["Rh", "2c", 0.5, 0.5, 0]], "relaxed_in": "r²SCAN", "starting_structure": "a guess, made by putting other elements into another crystal's structure, and relaxing or resizing it with learned potentials"}, "ground_state": {"method": "r²SCAN", "program": "dft", "energy_above_hull_meV_per_atom": 6, "magnetic_order": "ferrimagnetic"}, "notes_on_the_results": {"notes": ["The plasma frequency is 4.48 eV along b, 3.99 along c and 3.90 along a, with a root mean square of 4.13.", "The resistivity times λ is 10.4 × 10⁻¹⁶ Ω m² along b, 13.3 along c and 13.4 along a, with a harmonic mean of 12.2.", "The mean plasma frequency is 2.50 eV for the majority spin and 3.29 eV for the minority spin, which add in squares. In these sums the two spins have 0.08 and 0.55 states per eV and atom, with root-mean-square velocities of 6.28 and 3.23 × 10⁵ m/s. With one relaxation time, the current's spin polarisation is 27%, in favour of the minority spin."]}, "run_times": {"this_property": ["r²SCAN single point with band energies, 3 runs (12 atoms, 540 k-points, spin-polarised): from 24 s (bands at 93 k-points) to 45 s (bands at 320 k-points) on 16 vCPUs (AMD EPYC), summing to 99 s.", "BoltzTraP2, band interpolation and Boltzmann transport, 2 runs (12 atoms): 13 s (18 bands, 93 irreducible k-points) and 15 s (19 bands, 210 irreducible k-points) on 4 vCPUs (AMD EPYC).", "Together these used 28 vCPU-minutes."]}}